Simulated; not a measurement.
{"formula": "Fr3Ge2Cl7", "space_group": "I4/mmm", "property": "relaxed structure and formation energy", "method": {"name": "r²SCAN+rVV10", "program": "dft", "known_error": "On compounds with a large volume per atom in our tests, it missed measured formation enthalpies by 0.06 eV per atom and volumes by 1.7% on average."}, "notes": ["A learned potential took the relaxation's first steps, and DFT finished it. No distortion of lower symmetry was looked for, except any that an order of spins or orbitals brings, so the crystal may be unstable against one.", "The values with spin–orbit coupling rest on a further run, with no atom moved. All the others leave it out.", "The hull is built from a list of measured and predicted phases of these elements, in the same method. Most of those were relaxed by a learned potential and then loosely by DFT, which in a few left the potential's cell as it was.", "A label such as Fr1 counts that element's sites, in the structure's order.", "Our list of phases has no other structure of this formula, so none was compared.", "Nearly all the compounds of Fr from which the hull is built are copies of like elements' compounds, so a missing competing phase is likelier than usual.", "Francium has no stable isotope, so this crystal is radioactive.", "The gap of a halide in r²SCAN+rVV10 is typically 25 to 35% too narrow, by our tests."], "values": {"formation_energy_eV_per_atom": -1.672, "energy_above_hull_meV_per_atom": 24, "band_gap_eV": 1.41, "gap_is_direct": true, "least_direct_gap_eV": 1.41, "density_g_per_cm3": 4.58, "volume_Å3_per_atom": 32.08, "magnetic_order": "none", "formation_energy_with_spin_orbit_eV_per_atom": -1.671, "band_gap_with_spin_orbit_eV": 1.35, "least_direct_gap_with_spin_orbit_eV": 1.35, "dimensions_of_bonding": 3, "is_polar": false, "nearest_neighbours_Å": {"Ge–Cl": 2.61, "Fr–Cl": 3.53}, "neighbours": {"Fr1": "12 Cl (4 at 3.72 and 8 at 3.73 Å) [FrCl₁₂ cuboctahedron]", "Fr2": "9 Cl (1 at 3.53, 4 at 3.60 and 4 at 3.72 Å)", "Ge": "6 Cl (1 at 2.61, 4 at 2.63 and 1 at 2.69 Å) [GeCl₆ octahedron]", "Cl1": "2 Ge at 2.69 Å (180° apart) and 4 Fr at 3.72 Å", "Cl2": "1 Ge at 2.61 Å and 5 Fr (1 at 3.53 and 4 at 3.72 Å)", "Cl3": "2 Ge at 2.63 Å (178° apart) and 4 Fr (2 at 3.60 and 2 at 3.73 Å)"}, "lowest_mixture_of_other_formulas": [{"formula": "FrGeCl3", "space_group": "R3m", "share_of_atoms": 0.833, "formation_energy_eV_per_atom": -1.582, "structure_is_by_analogy": true}, {"formula": "FrCl", "space_group": "Pm-3m", "share_of_atoms": 0.167, "formation_energy_eV_per_atom": -2.266, "structure_is_by_analogy": true}], "energy_above_that_mixture_meV_per_atom": 24}, "structure": {"cell": {"a": 5.257, "c": 27.861}, "sites": [["Fr", "2a", 0, 0, 0], ["Fr", "4e", 0, 0, 0.183], ["Ge", "4e", 0, 0, 0.4036], ["Cl", "2b", 0, 0, 0.5], ["Cl", "4e", 0, 0, 0.3098], ["Cl", "8g", 0, 0.5, 0.095]], "relaxed_in": "r²SCAN+rVV10", "before_relaxation": {"source": "a guess, made by putting other elements into another crystal's structure, with its cell estimated from like compounds, by learned potentials and a fit to DFT's volumes", "space_group": "I4/mmm", "cell": {"a": 5.326, "c": 27.976}, "sites": [["Fr", "2a", 0, 0, 0], ["Fr", "4e", 0, 0, 0.1819], ["Ge", "4e", 0, 0, 0.4024], ["Cl", "2b", 0, 0, 0.5], ["Cl", "4e", 0, 0, 0.3084], ["Cl", "8g", 0, 0.5, 0.0954]]}}, "notes_on_the_results": {"notes": ["Through its 6 Cl, Ge shares corners with 5 Ge (Ge–Cl–Ge 178 to 180°). That count leaves out Fr.", "The formation energy is relative to bcc Fr (a calculated form, as the solid has never been made), diamond Ge and Cl₂ molecules.", "The relaxed crystal is itself among the listed phases, one built by analogy with a form of Cs₃Ge₂Cl₇.", "No moments survive from a start with parallel spins.", "The band gap is direct, at the zone-boundary point k = (0.5, 0.5, 0). Here k is in the reciprocal axes of the conventional cell."]}, "run_times": {"relaxation_and_ground_state": ["The learned potential PET-MAD, first guess at the structure, which DFT may not use (12 atoms): 13 s on 4 vCPUs (Intel Xeon).", "r²SCAN+rVV10 single point, 3 runs (12 atoms): from 24 s (25 k-points) to 68 s (25 k-points, spin-polarised) on 4 vCPUs (Intel Xeon), summing to 2.5 min.", "r²SCAN+rVV10 relaxation (12 atoms, 25 k-points, 5 steps): 1.8 min on 4 vCPUs (Intel Xeon).", "r²SCAN+rVV10 single point with band energies, 4 runs (12 atoms, 25 k-points): from 28 s (bands at 7 k-points) to 61 s (bands at 29 k-points) on 4 vCPUs (Intel Xeon), summing to 2.5 min.", "r²SCAN+rVV10+SOC single point with band energies (12 atoms, 25 k-points, bands at 7 k-points): 57 s on 16 vCPUs (Intel Xeon).", "Together these used 43 vCPU-minutes."]}}